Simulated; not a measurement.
{"formula": "Ba5In2As", "space_group": "I4/mcm", "property": "plasma frequency and Fermi velocity", "method": {"name": "r²SCAN", "program": "The DFT code and BoltzTraP2 26.3.1", "known_error": "In our tests on 28 metals, its plasma frequencies missed the measured ones by 13% in the median and were mostly too high, most of all in the magnets Fe and FeSn, at 1.7 and 2.6 times the measured."}, "notes": ["BoltzTraP2 interpolated the bands from 625 irreducible k-points. The sums over the Fermi surface are at 300 K, without spin–orbit coupling. The plasma frequency is Drude's, unscreened. All electrons are taken to have one mean free path λ, which isn't calculated. Correlations that make electrons heavier are left out.", "These are the figures of the magnetic order that is given, and can change much with that order."], "caution": "The crystal's structure or ground state is in some doubt; see the notes after the results.", "structure": {"cell": {"a": 8.843, "c": 16.882}, "sites": [["Ba", "4c", 0, 0, 0], ["Ba", "16l", 0.1764, 0.6764, 0.1519], ["In", "8h", 0.3852, 0.8852, 0], ["As", "4a", 0, 0, 0.25]], "relaxed_in": "r²SCAN", "starting_structure": "a guess, made by putting other elements into a known structure and scaling its cell"}, "values": {"plasma_frequency_eV": 1.88, "rms_fermi_velocity_1e5_m_per_s": 3.2, "resistivity_times_mean_free_path_1e-16_ohm_m2": 48.4, "lowest_plasma_frequency_eV": 1.21, "highest_plasma_frequency_eV": 2.14, "resistivity_times_mean_free_path_along_best_axis_1e-16_ohm_m2": 39.3, "resistivity_times_mean_free_path_along_worst_axis_1e-16_ohm_m2": 89.9, "spin_polarisation_of_current_percent": 18}, "ground_state": {"method": "r²SCAN", "program": "dft", "energy_above_hull_meV_per_atom": 70, "magnetic_order": "ferromagnetic", "kind_of_order_is_decided_in_this_method": false}, "notes_on_the_results": {"notes": ["The plasma frequency is 2.14 eV in the ab plane and 1.21 along c, with a root mean square of 1.88.", "The resistivity times λ is 39.3 × 10⁻¹⁶ Ω m² in the ab plane and 89.9 along c, with a harmonic mean of 48.4.", "The mean plasma frequency is 1.45 eV for the majority spin and 1.20 eV for the minority spin, which add in squares. In these sums the two spins have 0.42 and 0.13 states per eV and atom, with root-mean-square velocities of 2.82 and 4.19 × 10⁵ m/s. With one relaxation time, the current's spin polarisation is 18%, in favour of the majority spin.", "The remaining notes are on the crystal's structure and ground state.", "The magnetic order is undecided, since the lowest states are too close to rank with confidence. DFT often gives a metal weak moments that the real one lacks, so this one's may not be real."]}, "run_times": {"this_property": ["r²SCAN single point with band energies, 9 runs (16 atoms, 147 k-points, spin-polarised): from 57 s (bands at 46 k-points) to 4.3 min (bands at 320 k-points) on 16 vCPUs, summing to 20 min.", "BoltzTraP2, band interpolation and Boltzmann transport, 5 runs (16 atoms, 16 bands): from 3 s (89 irreducible k-points) to 10 s (625 irreducible k-points) on 4 vCPUs (AMD EPYC), summing to 28 s.", "Together these used 5.4 vCPU-hours."]}}